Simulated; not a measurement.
{"series": "Selective deposition: each precursor on a layer of HCOOH [formic acid] on amorphous Si₃N₄ with 4.3 NH₂ and 4.3 NH per nm²", "what_changes": "the precursor", "about": "These values are gathered from the members' own records, and the series may have further members that aren't given here. A pair of members is compared in the methods that have both. The methods disagree on it if two put it in opposite orders, each by more than any stated margin, and it's otherwise too close to tell if one is within that margin. Signs are counted likewise. A percentage is null where the mean size is within the margin. Agreement between methods doesn't show that they're right.", "quantities": [{"quantity": "the whole precursor's adsorption energy on the full layer, in eV", "methods_and_checks": ["Plane-wave PAW DFT on slabs in the DFT code. Learned potentials proposed the structures, r²SCAN+rVV10 converged them, and any other method is a single point on those. Energies have no zero-point terms. Each member has the fastest of its searched reactions, by transition-state theory at 250 °C and 10 Pa, so the sort can change along the series. A product can fall back until its by-product leaves, or until a further step uses it up, which is assumed to take a second. An H atom that splits off an arriving molecule on a metal is assumed not to return. The layer is one packing in a small periodic cell, on an ideal slab, and a missing molecule repeats in every cell. A real layer has a range of gaps, and boundaries and dirt, and can spread aside to make room. A co-reactant can also change it, as by hydrolysing a silane's remaining ligands. So these numbers don't say whether a real film grows. No barrier in a layer has been checked against a measurement. Forty cases on layers were searched again, from another seed and with twice the effort. In r²SCAN+rVV10, 76 bound states moved by 0.06 eV on average (5% of the binding), and three were lower by 0.2 to 0.9 eV. 126 reactions' tops moved by 0.15 eV (13% of their mean distance from the gas's level): 12 were lower by 0.2 to 1.3 eV, and 14 higher by 0.2 to 1.0. So the fastest rate at 250 °C moved over a hundredfold on 17 of 75 faces. Both searches share their potentials and their rules for sites, and can miss the same path. These are calculated steps on ideal slabs, and no forecast of whether or where a film grows, even where the methods agree. A rule that we built on such steps called 22 of 50 published cases of selective deposition rightly (44%), where always saying “no selectivity” gets 25."], "members": [{"member": "Hf(NMe₂)₄ [tetrakis(dimethylamido)hafnium]", "r²SCAN+rVV10": -1.03, "rev-vdW-DF2": -0.87, "optB88-vdW": -1.23, "HSE06-D3(BJ)": -1.01, "ωB97M-V": -1.11}, {"member": "HfCl₄ [hafnium tetrachloride]", "r²SCAN+rVV10": -1.64, "rev-vdW-DF2": -1.37, "optB88-vdW": -1.57, "HSE06-D3(BJ)": -1.67, "ωB97M-V": -1.77}, {"member": "Mo(CO)₆ [hexacarbonylmolybdenum]", "r²SCAN+rVV10": -0.56, "rev-vdW-DF2": -0.46, "optB88-vdW": -0.71, "HSE06-D3(BJ)": -0.63, "ωB97M-V": -0.62}, {"member": "MoCl₅ [molybdenum pentachloride]", "r²SCAN+rVV10": -1.09, "rev-vdW-DF2": -0.92, "optB88-vdW": -1.14, "HSE06-D3(BJ)": -1.16}, {"member": "MoO₂Cl₂ [dichlorodioxomolybdenum]", "r²SCAN+rVV10": -0.99, "rev-vdW-DF2": -0.75, "optB88-vdW": -0.95, "HSE06-D3(BJ)": -1.09}, {"member": "Ru(tmm)(CO)₃ [tricarbonyl(trimethylenemethane)ruthenium]", "r²SCAN+rVV10": -0.63, "rev-vdW-DF2": -0.54, "optB88-vdW": -0.79, "HSE06-D3(BJ)": -0.65, "ωB97M-V": -0.67}, {"member": "RuO₄ [ruthenium tetroxide]", "r²SCAN+rVV10": -0.53, "rev-vdW-DF2": -0.44, "optB88-vdW": -0.6, "HSE06-D3(BJ)": -0.51}]}, {"quantity": "the energy of the fastest reaction's top on the full layer, from the reactants, in eV", "methods_and_checks": ["Plane-wave PAW DFT on slabs in the DFT code. Learned potentials proposed the structures, r²SCAN+rVV10 converged them, and any other method is a single point on those. Energies have no zero-point terms. Each member has the fastest of its searched reactions, by transition-state theory at 250 °C and 10 Pa, so the sort can change along the series. A product can fall back until its by-product leaves, or until a further step uses it up, which is assumed to take a second. An H atom that splits off an arriving molecule on a metal is assumed not to return. The layer is one packing in a small periodic cell, on an ideal slab, and a missing molecule repeats in every cell. A real layer has a range of gaps, and boundaries and dirt, and can spread aside to make room. A co-reactant can also change it, as by hydrolysing a silane's remaining ligands. So these numbers don't say whether a real film grows. No barrier in a layer has been checked against a measurement. Forty cases on layers were searched again, from another seed and with twice the effort. In r²SCAN+rVV10, 76 bound states moved by 0.06 eV on average (5% of the binding), and three were lower by 0.2 to 0.9 eV. 126 reactions' tops moved by 0.15 eV (13% of their mean distance from the gas's level): 12 were lower by 0.2 to 1.3 eV, and 14 higher by 0.2 to 1.0. So the fastest rate at 250 °C moved over a hundredfold on 17 of 75 faces. Both searches share their potentials and their rules for sites, and can miss the same path. These are calculated steps on ideal slabs, and no forecast of whether or where a film grows, even where the methods agree. A rule that we built on such steps called 22 of 50 published cases of selective deposition rightly (44%), where always saying “no selectivity” gets 25."], "members": [{"member": "Hf(NMe₂)₄ [tetrakis(dimethylamido)hafnium]", "note": "N–H* + Hf(NMe₂)₄ → N–Hf(NMe₂)₃* + HNMe₂.", "r²SCAN+rVV10": -0.38, "rev-vdW-DF2": -0.17, "optB88-vdW": -0.57, "HSE06-D3(BJ)": -0.33, "ωB97M-V": -0.39}, {"member": "HfCl₄ [hafnium tetrachloride]", "note": "N–H* + HfCl₄ → N–HfCl₃* + HCl.", "r²SCAN+rVV10": 0.25, "rev-vdW-DF2": 0.37, "optB88-vdW": 0.15, "HSE06-D3(BJ)": 0.08, "ωB97M-V": 0.24}, {"member": "Mo(CO)₆ [hexacarbonylmolybdenum]", "note": "[CHO₂]* + Mo(CO)₆ → [CHO₂]Mo(CO)₅* + CO, where the inhibitor's group is in square brackets.", "r²SCAN+rVV10": 0.78, "rev-vdW-DF2": 0.91, "optB88-vdW": 0.66, "HSE06-D3(BJ)": 0.83, "ωB97M-V": 0.75}, {"member": "MoCl₅ [molybdenum pentachloride]", "note": "N–H* + MoCl₅ → N–MoCl₄* + HCl.", "r²SCAN+rVV10": 0.17, "rev-vdW-DF2": 0.26, "optB88-vdW": 0.03, "HSE06-D3(BJ)": -0.02}, {"member": "Ru(tmm)(CO)₃ [tricarbonyl(trimethylenemethane)ruthenium]", "note": "Ru(tmm)(CO)₃ → Ru(tmm)(CO)₂* + CO.", "r²SCAN+rVV10": 1.16, "rev-vdW-DF2": 1.21, "optB88-vdW": 0.85, "HSE06-D3(BJ)": 1.1, "ωB97M-V": 0.98}, {"member": "RuO₄ [ruthenium tetroxide]", "note": "[CO₂]H* + RuO₄ → [CO₂]ORuO₂(OH)*, where the inhibitor's group is in square brackets.", "r²SCAN+rVV10": 0.16, "rev-vdW-DF2": 0.32, "optB88-vdW": 0.21, "HSE06-D3(BJ)": 0.3}]}, {"quantity": "the whole precursor's adsorption energy on the layer with one molecule missing, in eV", "methods_and_checks": ["Plane-wave PAW DFT on slabs in the DFT code. Learned potentials proposed the structures, r²SCAN+rVV10 converged them, and any other method is a single point on those. Energies have no zero-point terms. Each member has the fastest of its searched reactions, by transition-state theory at 250 °C and 10 Pa, so the sort can change along the series. A product can fall back until its by-product leaves, or until a further step uses it up, which is assumed to take a second. An H atom that splits off an arriving molecule on a metal is assumed not to return. The layer is one packing in a small periodic cell, on an ideal slab, and a missing molecule repeats in every cell. A real layer has a range of gaps, and boundaries and dirt, and can spread aside to make room. A co-reactant can also change it, as by hydrolysing a silane's remaining ligands. So these numbers don't say whether a real film grows. No barrier in a layer has been checked against a measurement. Forty cases on layers were searched again, from another seed and with twice the effort. In r²SCAN+rVV10, 76 bound states moved by 0.06 eV on average (5% of the binding), and three were lower by 0.2 to 0.9 eV. 126 reactions' tops moved by 0.15 eV (13% of their mean distance from the gas's level): 12 were lower by 0.2 to 1.3 eV, and 14 higher by 0.2 to 1.0. So the fastest rate at 250 °C moved over a hundredfold on 17 of 75 faces. Both searches share their potentials and their rules for sites, and can miss the same path. These are calculated steps on ideal slabs, and no forecast of whether or where a film grows, even where the methods agree. A rule that we built on such steps called 22 of 50 published cases of selective deposition rightly (44%), where always saying “no selectivity” gets 25."], "members": [{"member": "Hf(NMe₂)₄ [tetrakis(dimethylamido)hafnium]", "r²SCAN+rVV10": -1.12, "rev-vdW-DF2": -0.94, "optB88-vdW": -1.27, "HSE06-D3(BJ)": -1.12, "ωB97M-V": -1.21}, {"member": "HfCl₄ [hafnium tetrachloride]", "r²SCAN+rVV10": -1.58, "rev-vdW-DF2": -1.29, "optB88-vdW": -1.5, "HSE06-D3(BJ)": -1.54, "ωB97M-V": -1.67}, {"member": "Mo(CO)₆ [hexacarbonylmolybdenum]", "r²SCAN+rVV10": -0.67, "rev-vdW-DF2": -0.54, "optB88-vdW": -0.77, "HSE06-D3(BJ)": -0.7, "ωB97M-V": -0.71}, {"member": "MoCl₅ [molybdenum pentachloride]", "r²SCAN+rVV10": -1.28, "rev-vdW-DF2": -1.12, "optB88-vdW": -1.34, "HSE06-D3(BJ)": -1.35}, {"member": "MoO₂Cl₂ [dichlorodioxomolybdenum]", "r²SCAN+rVV10": -1.15, "rev-vdW-DF2": -0.9, "optB88-vdW": -1.09, "HSE06-D3(BJ)": -1.25, "ωB97M-V": -1.25}, {"member": "Ru(tmm)(CO)₃ [tricarbonyl(trimethylenemethane)ruthenium]", "r²SCAN+rVV10": -0.66, "rev-vdW-DF2": -0.53, "optB88-vdW": -0.79, "HSE06-D3(BJ)": -0.66, "ωB97M-V": -0.68}, {"member": "RuO₄ [ruthenium tetroxide]", "r²SCAN+rVV10": -0.67, "rev-vdW-DF2": -0.52, "optB88-vdW": -0.7, "HSE06-D3(BJ)": -0.61}]}, {"quantity": "the energy of the fastest reaction's top on the layer with one molecule missing, from the reactants, in eV", "methods_and_checks": ["Plane-wave PAW DFT on slabs in the DFT code. Learned potentials proposed the structures, r²SCAN+rVV10 converged them, and any other method is a single point on those. Energies have no zero-point terms. Each member has the fastest of its searched reactions, by transition-state theory at 250 °C and 10 Pa, so the sort can change along the series. A product can fall back until its by-product leaves, or until a further step uses it up, which is assumed to take a second. An H atom that splits off an arriving molecule on a metal is assumed not to return. The layer is one packing in a small periodic cell, on an ideal slab, and a missing molecule repeats in every cell. A real layer has a range of gaps, and boundaries and dirt, and can spread aside to make room. A co-reactant can also change it, as by hydrolysing a silane's remaining ligands. So these numbers don't say whether a real film grows. No barrier in a layer has been checked against a measurement. Forty cases on layers were searched again, from another seed and with twice the effort. In r²SCAN+rVV10, 76 bound states moved by 0.06 eV on average (5% of the binding), and three were lower by 0.2 to 0.9 eV. 126 reactions' tops moved by 0.15 eV (13% of their mean distance from the gas's level): 12 were lower by 0.2 to 1.3 eV, and 14 higher by 0.2 to 1.0. So the fastest rate at 250 °C moved over a hundredfold on 17 of 75 faces. Both searches share their potentials and their rules for sites, and can miss the same path. These are calculated steps on ideal slabs, and no forecast of whether or where a film grows, even where the methods agree. A rule that we built on such steps called 22 of 50 published cases of selective deposition rightly (44%), where always saying “no selectivity” gets 25."], "members": [{"member": "Hf(NMe₂)₄ [tetrakis(dimethylamido)hafnium]", "note": "N–H* + Hf(NMe₂)₄ → N–Hf(NMe₂)₃* + HNMe₂, where the product has changes beyond this equation (with the last product in the gas, 1 of the inhibitors' C–O bonds parted and 1 Hf–O bond formed with an inhibitor's O). Somewhere on its path other bonds changed too, or an inhibitor was pushed up.", "r²SCAN+rVV10": -0.49, "rev-vdW-DF2": -0.14, "optB88-vdW": -0.53, "HSE06-D3(BJ)": -0.34, "ωB97M-V": -0.53}, {"member": "HfCl₄ [hafnium tetrachloride]", "note": "[CHO₂]* + HfCl₄ → Cl* + [CHO₂]HfCl₃, where the inhibitor's group is in square brackets. Somewhere on its path other bonds changed too, or an inhibitor was pushed up.", "r²SCAN+rVV10": -0.24, "rev-vdW-DF2": -0.08, "optB88-vdW": -0.24, "HSE06-D3(BJ)": -0.31, "ωB97M-V": -0.43}, {"member": "Mo(CO)₆ [hexacarbonylmolybdenum]", "note": "[CHO₂]* + Mo(CO)₆ → [CHO₂]Mo(CO)₅* + CO, where the inhibitor's group is in square brackets.", "r²SCAN+rVV10": 0.62, "rev-vdW-DF2": 0.74, "optB88-vdW": 0.47, "HSE06-D3(BJ)": 0.61, "ωB97M-V": 0.56}, {"member": "MoCl₅ [molybdenum pentachloride]", "note": "N–H* + MoCl₅ → N–MoCl₄* + HCl.", "r²SCAN+rVV10": 0.06, "rev-vdW-DF2": 0.17, "optB88-vdW": -0.05, "HSE06-D3(BJ)": -0.13}, {"member": "MoO₂Cl₂ [dichlorodioxomolybdenum]", "note": "N–H* + MoO₂Cl₂ → N–MoO₂Cl* + HCl.", "r²SCAN+rVV10": 0.1, "rev-vdW-DF2": 0.23, "optB88-vdW": 0.07, "HSE06-D3(BJ)": -0.07, "ωB97M-V": 0.21}, {"member": "Ru(tmm)(CO)₃ [tricarbonyl(trimethylenemethane)ruthenium]", "note": "[CHO₂]* + Ru(tmm)(CO)₃ → [CHO₂]Ru(tmm)(CO)₂* + CO, where the inhibitor's group is in square brackets.", "r²SCAN+rVV10": 1.0, "rev-vdW-DF2": 1.08, "optB88-vdW": 0.78, "HSE06-D3(BJ)": 1.03, "ωB97M-V": 0.9}, {"member": "RuO₄ [ruthenium tetroxide]", "note": "[CO₂]H* + RuO₄ → [CO₂]ORuO₂(OH)*, where the inhibitor's group is in square brackets.", "r²SCAN+rVV10": 0.12, "rev-vdW-DF2": 0.17, "optB88-vdW": 0.07, "HSE06-D3(BJ)": 0.15}]}]}